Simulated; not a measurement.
{"material": "P6₃/mmc WS₂(0001) on P-3m1 SrMg₂N₂(0001)", "family": "junctions of semiconductors and insulators", "design": {"substrate": "SrMg2N2", "film": "WS2", "fit": 1}, "method": "One abrupt interface between two stoichiometric slabs in vacuum, at 0 K, with the film strained to the substrate. Indices are on the axes of each space group's standard setting. Each crystal was relaxed beforehand in r²SCAN+rVV10 in VASP. The learned potential PET-MAD ranked its faces and endings, and with D3 chose the arrangement, and but for magnetic metals and some other magnets set the film's thinning and inner displacements and each slab's far face, which DFT holds as they are. r²SCAN+rVV10 in our DFT code (PAW, 480 eV, dipole correction) relaxed up to 6 Å on each side of the interface, and the same atoms of each slab alone, for up to three pairs of endings. The values are those of the pair with the highest work of separation less the cost of its two cuts, which is the potential's less what the bare slabs gain in DFT. Band edges are those of the unstrained bulk crystals in HSE06, plus any spin–orbit shift from r²SCAN in VASP, lined up by the atoms' potentials in each slab's middle, and followed to the interface along any field there.", "check_against_measurements": {"summary": "The valence offsets were compared with published measurements on 103 pairs, whatever face was measured, and the conduction offsets on 40, many of them derived from measured gaps. They were 0.91 and 0.93 eV off (root mean square). Half of the valence offsets were within 0.38 eV, but 19 missed by over 1 eV, and the worst by 3.9 eV. Sorted afterwards, those with a face that is said to be made neutral by a partly filled plane, or with a warning of a field, did no better than predicting no change, and those with a gap of over 6 eV were about 1.2 eV off. The work and the dipole are unchecked. About a fifth of the library was added after this comparison: most of its magnets, ordered alloys and semimetals, every crystal of over 24 atoms, and those with Pr, Nd or a noble gas.", "properties": {"valence offset": {"bar": "missed, with a mean error in a change of 0.92 eV, against a bar of 0.35 and 1.76 for predicting no change", "least_change_taken_as_resolved": "0.95 eV"}, "conduction offset": {"bar": "missed, with a mean error in a change of 0.70 eV, against a bar of 0.35 and 1.42 for predicting no change", "least_change_taken_as_resolved": "0.95 eV"}}}, "warnings": ["Nothing tests how far the two crystals would react in time, or whether this interface could be grown. Other faces, endings or oxygen contents can give very different values."], "substrate": {"formula": "SrMg2N2", "space_group": "P-3m1", "lattice_lengths_A": [3.603, 3.603, 6.334], "face": "(0001)", "cells_in_the_ending": 1, "outer_planes_before_relaxing": "Mg, N at 0.6 Å, Sr at 2.3 Å", "on_the_relaxed_bare_face": "each element's outermost atom lies at a depth of 0.0 Å for Mg, 0.6 Å for N and 2.3 Å for Sr", "hse06_gap_eV": 2.95, "r2scan_rvv10_gap_without_spin_orbit_coupling_eV": 2.42, "spin_orbit_coupling_included": true, "bare_ionisation_energy_eV": 3.93, "bare_electron_affinity_eV": 0.99}, "film": {"formula": "WS2", "space_group": "P6_3/mmc", "lattice_lengths_A": [3.167, 3.167, 12.419], "face": "(0001)", "cells_in_the_ending": 1, "outer_planes_before_relaxing": "S, W at 1.6 Å", "on_the_relaxed_bare_face": "each element's outermost atom lies at a depth of 0.0 Å for S and 1.6 Å for W", "note": "The lattice lengths are the unstrained crystal's, and the bare levels the strained film's.", "hse06_gap_eV": 1.5, "r2scan_rvv10_gap_without_spin_orbit_coupling_eV": 1.11, "spin_orbit_coupling_included": true, "bare_ionisation_energy_eV": 5.37, "bare_electron_affinity_eV": 3.87}, "fit": "4 cells of WS₂(0001) on 3 of SrMg₂N₂(0001), with [2-1-10] along [1-100], in 33.7 Å² and 93 atoms; the film is strained by −1.5% and −1.5% in the plane and +1.3% along its normal", "values": {"valence_offset_eV": -0.58, "conduction_offset_eV": -2.02, "work_of_separation_J_per_m2": 0.52, "shortest_distance_across_A": 2.84, "interface_dipole_eV": 0.86, "alignment": "staggered (type II), with the lower conduction edge in WS₂ and the higher valence edge in SrMg₂N₂"}, "standard_errors": {}, "definitions": {"valence_offset_eV": "The film's valence edge less the substrate's.", "conduction_offset_eV": "The film's conduction edge less the substrate's.", "work_of_separation_J_per_m2": "The energy to part the interface into two relaxed slabs, with the film still strained.", "shortest_distance_across_A": "The shortest distance between an atom of the substrate and one of the film.", "interface_dipole_eV": "How far joining raises the film's levels against the substrate's, from where a common vacuum level puts them."}, "search": ["the learned potential PET-MAD, with D3's dispersion, relaxed 32 placings, and has a work of separation of 1.01 J/m² for this one", "SrMg₂N₂ ends, before relaxing and in one cell of its face, in Mg, N at 0.6 Å, Sr at 2.3 Å", "WS₂ ends, before relaxing and in one cell of its face, in S, W at 1.6 Å"], "other_endings": [], "bonding": "shortest distance across 2.84 Å (S–Mg, the film's atom first); contacts within 1.17 times their covalent radii and 0.7 Å of both atoms' shortest: S–Mg 8.9 per nm² at 2.84–2.86 Å", "structure": {"cell_A": [[0.0, 6.24, 0.0], [-5.404, -3.12, 0.0], [0.0, 0.0, 56.0]], "symbols": "Mg N Sr N Mg Mg N Sr N Mg Mg N Sr N Mg Mg N Sr N Mg Mg N Sr N Mg Mg N Sr N Mg Mg N Sr N Mg Mg N Sr N Mg Mg N Sr N Mg S W S S W S S W S S W S S W S S W S S W S S W S S W S S W S S W S S W S S W S S W S S W S S W S", "substrate_atoms": 45, "positions_from_the_learned_potential_A": [[-1.8, 1.04, 7.06], [-3.6, 2.08, 7.65], [-3.59, 0.01, 9.42], [-1.8, 1.04, 11.21], [-3.6, 2.08, 11.76], [-1.8, 1.04, 13.41], [-3.6, 2.08, 13.97], [-3.6, 0.0, 15.75], [-1.8, 1.04, 17.53], [-3.6, 2.08, 18.09], [-1.8, 1.04, 19.77], [-3.6, 2.08, 20.27], [-3.6, -0.0, 22.13], [-1.8, 1.04, 23.78], [-3.61, 2.07, 24.49], [-3.6, -2.08, 7.06], [-0.0, 2.08, 7.65], [-5.39, -3.11, 9.42], [-3.6, 4.16, 11.21], [-0.0, 2.08, 11.76], [-3.6, -2.08, 13.41], [-0.0, 2.08, 13.97], [0.0, 0.0, 15.75], [-3.6, -2.08, 17.53], [-0.0, 2.08, 18.09], [-3.6, 4.16, 19.77], [-5.4, -1.04, 20.27], [-5.4, 3.12, 22.13], [-3.6, 4.16, 23.78], [-5.39, -1.04, 24.49], [-0.0, 4.16, 7.06], [-1.8, 5.2, 7.65], [-1.79, 3.13, 9.42], [-5.4, 1.04, 11.21], [-1.8, 5.2, 11.76], [-0.0, 4.16, 13.41], [-1.8, 5.2, 13.97], [-1.8, 3.12, 15.75], [-0.0, 4.16, 17.53], [-1.8, 5.2, 18.09], [-0.0, 4.16, 19.77], [-1.8, -1.04, 20.27], [-1.8, 3.12, 22.14], [-5.4, 1.04, 23.78], [-1.8, -1.03, 24.49], [-0.86, 4.72, 48.94], [-1.76, 0.04, 47.36], [-0.86, 4.72, 45.78], [-1.76, 0.04, 42.73], [-0.86, 4.72, 41.15], [-1.76, 0.04, 39.58], [-0.86, 4.72, 36.44], [-1.76, 0.04, 34.86], [-0.86, 4.72, 33.28], [-1.77, 0.02, 30.23], [-0.86, 4.7, 28.65], [-1.77, 0.0, 27.07], [-0.86, 1.6, 48.94], [-1.76, 3.16, 47.36], [-0.86, 1.6, 45.78], [-1.76, 3.16, 42.73], [-0.86, 1.6, 41.15], [-1.76, 3.16, 39.58], [-0.86, 1.6, 36.44], [-1.76, 3.16, 34.86], [-0.86, 1.6, 33.28], [-1.77, 3.15, 30.23], [-0.88, 1.58, 28.65], [-1.77, 3.14, 27.06], [-3.56, 3.16, 48.94], [-4.46, -1.52, 47.36], [-3.56, 3.16, 45.78], [-4.46, -1.52, 42.73], [-3.56, 3.16, 41.15], [-4.46, -1.52, 39.58], [-3.56, 3.16, 36.44], [-4.46, -1.52, 34.86], [-3.56, 3.16, 33.28], [-4.47, -1.53, 30.23], [-3.57, 3.15, 28.65], [-4.49, -1.53, 27.07], [-3.56, 0.04, 48.94], [-4.46, 1.6, 47.36], [-3.56, 0.04, 45.78], [-4.46, 1.6, 42.73], [-3.56, 0.04, 41.15], [-4.46, 1.6, 39.58], [-3.56, 0.04, 36.44], [-4.46, 1.6, 34.86], [-3.56, 0.04, 33.28], [-4.47, 1.59, 30.23], [-3.57, 0.03, 28.65], [-4.45, 1.6, 27.07]], "relaxed_positions_A": [[-1.8, 1.04, 7.06], [-3.6, 2.08, 7.65], [-3.59, 0.01, 9.42], [-1.8, 1.04, 11.21], [-3.6, 2.08, 11.76], [-1.8, 1.04, 13.41], [-3.6, 2.08, 13.97], [-3.6, 0.0, 15.75], [-1.8, 1.04, 17.53], [-3.6, 2.08, 18.09], [-1.8, 1.04, 19.75], [-3.6, 2.08, 20.3], [-3.6, 0.0, 22.09], [-1.8, 1.05, 23.82], [-3.61, 2.08, 24.44], [-3.6, -2.08, 7.06], [-0.0, 2.08, 7.65], [-5.39, -3.11, 9.42], [-3.6, 4.16, 11.21], [0.0, 2.08, 11.76], [-3.6, -2.08, 13.41], [0.0, 2.08, 13.97], [0.0, 0.0, 15.75], [-3.6, -2.08, 17.53], [0.0, 2.08, 18.09], [-3.6, 4.16, 19.75], [-5.4, -1.04, 20.3], [-5.4, 3.12, 22.09], [-3.6, 4.16, 23.82], [-5.4, -1.04, 24.44], [-0.0, 4.16, 7.06], [-1.8, 5.2, 7.65], [-1.79, 3.13, 9.42], [-5.4, 1.04, 11.21], [-1.8, 5.2, 11.76], [0.0, 4.16, 13.41], [-1.8, 5.2, 13.97], [-1.8, 3.12, 15.75], [0.0, 4.16, 17.53], [-1.8, 5.2, 18.09], [0.0, 4.16, 19.75], [-1.8, -1.04, 20.3], [-1.8, 3.12, 22.09], [-5.41, 1.04, 23.81], [-1.8, -1.04, 24.44], [-0.87, 4.71, 49.06], [-1.77, 0.02, 47.48], [-0.87, 4.71, 45.9], [-1.77, 0.02, 42.85], [-0.87, 4.7, 41.27], [-1.77, 0.02, 39.69], [-0.87, 4.71, 36.56], [-1.77, 0.02, 34.98], [-0.87, 4.71, 33.4], [-1.77, 0.02, 30.28], [-0.87, 4.7, 28.7], [-1.77, 0.01, 27.11], [-0.87, 1.59, 49.06], [-1.77, 3.14, 47.48], [-0.87, 1.59, 45.9], [-1.77, 3.14, 42.85], [-0.87, 1.58, 41.27], [-1.77, 3.14, 39.69], [-0.87, 1.59, 36.56], [-1.77, 3.14, 34.98], [-0.87, 1.59, 33.4], [-1.77, 3.14, 30.28], [-0.88, 1.58, 28.7], [-1.77, 3.14, 27.1], [-3.57, 3.15, 49.06], [-4.47, -1.54, 47.48], [-3.57, 3.15, 45.9], [-4.47, -1.54, 42.85], [-3.57, 3.14, 41.27], [-4.47, -1.54, 39.69], [-3.57, 3.15, 36.56], [-4.47, -1.54, 34.98], [-3.57, 3.15, 33.4], [-4.48, -1.53, 30.28], [-3.57, 3.15, 28.7], [-4.49, -1.53, 27.11], [-3.57, 0.03, 49.06], [-4.47, 1.58, 47.48], [-3.57, 0.03, 45.9], [-4.47, 1.58, 42.85], [-3.57, 0.02, 41.27], [-4.47, 1.58, 39.69], [-3.57, 0.03, 36.56], [-4.47, 1.58, 34.98], [-3.57, 0.03, 33.4], [-4.47, 1.59, 30.28], [-3.57, 0.02, 28.69], [-4.46, 1.59, 27.11]], "largest_force_eV_per_A": 0.023}, "run_times": ["structure search with the learned potential PET-MAD and D3 (93 atoms): 164 s on 16 vCPUs (AMD EPYC).", "r²SCAN+rVV10 potentials and edges of a bulk crystal in our DFT code, 2 runs (5 to 6 atoms): 6 to 7 s each on 16 vCPUs (AMD EPYC).", "HSE06 band edges of a bulk crystal in our DFT code, 2 runs (5 to 6 atoms): 9 to 10 s each on 16 vCPUs (AMD EPYC, Intel Xeon).", "r²SCAN+rVV10 relaxation of a slab in our DFT code, 3 runs (45 to 93 atoms): 33 to 424 s each on 16 vCPUs (AMD EPYC, Intel Xeon).", "r²SCAN+rVV10 single point of a slab in our DFT code, 3 runs (45 to 93 atoms): 12 to 118 s each on 16 vCPUs (AMD EPYC, Intel Xeon)."]}